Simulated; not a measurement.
{"material": "Ia-3 In₂O₃(100) on Fm-3m Rb₂PtCl₆(100)", "family": "junctions of semiconductors and insulators", "design": {"substrate": "Rb2PtCl6", "film": "In2O3", "fit": 1}, "method": "One abrupt interface between two stoichiometric slabs in vacuum, at 0 K, with the film strained to the substrate. Indices are on the axes of each space group's standard setting. Each crystal was relaxed beforehand in r²SCAN+rVV10 in VASP. The learned potential PET-MAD ranked its faces and endings, and with D3 chose the arrangement, and but for magnetic metals and some other magnets set the film's thinning and inner displacements and each slab's far face, which DFT holds as they are. r²SCAN+rVV10 in our DFT code (PAW, 480 eV, dipole correction) relaxed up to 6 Å on each side of the interface, and the same atoms of each slab alone, for up to three pairs of endings. The values are those of the pair with the highest work of separation less the cost of its two cuts, which is the potential's less what the bare slabs gain in DFT. Band edges are those of the unstrained bulk crystals in HSE06, plus any spin–orbit shift from r²SCAN in VASP, lined up by the atoms' potentials in each slab's middle, and followed to the interface along any field there.", "check_against_measurements": {"summary": "The valence offsets were compared with published measurements on 103 pairs, whatever face was measured, and the conduction offsets on 40, many of them derived from measured gaps. They were 0.91 and 0.93 eV off (root mean square). Half of the valence offsets were within 0.38 eV, but 19 missed by over 1 eV, and the worst by 3.9 eV. Sorted afterwards, those with a face that is said to be made neutral by a partly filled plane, or with a warning of a field, did no better than predicting no change, and those with a gap of over 6 eV were about 1.2 eV off. The work and the dipole are unchecked. About a fifth of the library was added after this comparison: most of its magnets, ordered alloys and semimetals, every crystal of over 24 atoms, and those with Pr, Nd or a noble gas.", "properties": {"valence offset": {"bar": "missed, with a mean error in a change of 0.92 eV, against a bar of 0.35 and 1.76 for predicting no change", "least_change_taken_as_resolved": "0.95 eV"}, "conduction offset": {"bar": "missed, with a mean error in a change of 0.70 eV, against a bar of 0.35 and 1.42 for predicting no change", "least_change_taken_as_resolved": "0.95 eV"}}}, "known_limit": "Our DFT code often warns that a k-mesh, which is shifted off Γ, lacks the crystal's symmetry. For 107 bulk crystals with that warning, the HSE06 gaps were within 0.1 eV of VASP's. Its effect on the slabs is untested.", "warnings": ["Only those faces of In₂O₃ that have small cells were tried, so it may have one of lower energy.", "Nothing tests how far the two crystals would react in time, or whether this interface could be grown. Other faces, endings or oxygen contents can give very different values."], "caution": "Some of these results are doubtful; see the notes after them.", "substrate": {"formula": "Rb2PtCl6", "space_group": "Fm-3m", "lattice_lengths_A": [9.836, 9.836, 9.836], "face": "(100)", "cells_in_the_ending": 1, "outer_planes_before_relaxing": "RbCl, PtCl₄ at 2.5 Å (the cut goes through a plane of Rb₂Cl₂, and leaves it partly filled, with RbCl)", "on_the_relaxed_bare_face": "each element's outermost atom lies at a depth of 0.0 Å for Cl, 0.3 Å for Rb and 2.3 Å for Pt", "hse06_gap_eV": 3.02, "r2scan_rvv10_gap_without_spin_orbit_coupling_eV": 2.03, "spin_orbit_coupling_included": true, "bare_ionisation_energy_eV": 6.34, "bare_electron_affinity_eV": 3.33}, "film": {"formula": "In2O3", "space_group": "Ia-3", "lattice_lengths_A": [10.15, 10.15, 10.15], "face": "(100)", "cells_in_the_ending": 1, "outer_planes_before_relaxing": "O₂, In₂ at 1.2 Å, In₂ at 1.5 Å, O₆ at 2.3 Å (the cut goes through a plane of O₈, and leaves it partly filled, with O₂)", "on_the_relaxed_bare_face": "each element's outermost atom lies at a depth of 0.0 Å for O and 1.2 Å for In", "note": "The lattice lengths are the unstrained crystal's, and the bare levels the strained film's.", "hse06_gap_eV": 2.6, "r2scan_rvv10_gap_without_spin_orbit_coupling_eV": 1.61, "spin_orbit_coupling_included": true, "bare_ionisation_energy_eV": 8.46, "bare_electron_affinity_eV": 5.85}, "fit": "1 cell of In₂O₃(100) on 2 of Rb₂PtCl₆(100), with [010] along [001], in 96.7 Å² and 232 atoms; the film is strained by −3.1% and −3.1% in the plane and +3.1% along its normal", "values": {"valence_offset_eV": -0.1, "conduction_offset_eV": -0.51, "work_of_separation_J_per_m2": 0.66, "shortest_distance_across_A": 2.57, "interface_dipole_eV": 2.01, "alignment": "between types I and II, as the two valence edges are nearly level"}, "standard_errors": {}, "definitions": {"valence_offset_eV": "The film's valence edge less the substrate's.", "conduction_offset_eV": "The film's conduction edge less the substrate's.", "work_of_separation_J_per_m2": "The energy to part the interface into two relaxed slabs, with the film still strained.", "shortest_distance_across_A": "The shortest distance between an atom of the substrate and one of the film.", "interface_dipole_eV": "How far joining raises the film's levels against the substrate's, from where a common vacuum level puts them."}, "search": ["the learned potential PET-MAD, with D3's dispersion, relaxed 32 placings of 2 pairs of endings, and has a work of separation of 0.69 J/m² for this one", "Rb₂PtCl₆ ends, before relaxing and in one cell of its face, in RbCl, PtCl₄ at 2.5 Å (the cut goes through a plane of Rb₂Cl₂, and leaves it partly filled, with RbCl)", "In₂O₃ ends, before relaxing and in one cell of its face, in O₂, In₂ at 1.2 Å, In₂ at 1.5 Å, O₆ at 2.3 Å (the cut goes through a plane of O₈, and leaves it partly filled, with O₂)"], "other_endings": ["in the same DFT with In₂O₃ ending in O, In₂ at 1.2 Å, In₂ at 1.5 Å, O₇ at 2.4 Å (the cut goes through a plane of O₈, and leaves it partly filled, with O), which ranks 0.26 J/m² behind: valence offset +1.08 eV, conduction offset +0.67 eV, dipole +2.86 eV and work of separation 0.31 J/m², with a bare ionisation energy of 8.12 eV for In₂O₃ and In–Cl nearest across (its joined cell's furthest atom, of Rb, moved 4.29 Å; less sure, for a field in a slab, next to no gap in the joined cell, a rearranged joined cell and a rearranged bare slab)"], "bonding": "shortest distance across 2.57 Å (In–Cl, the film's atom first); contacts within 1.17 times their covalent radii and 0.7 Å of both atoms' shortest: In–Cl 2.1 per nm² at 2.57–2.75 Å, O–Rb 8.3 per nm² at 2.71–3.22 Å", "structure": {"cell_A": [[6.955, 6.955, 0.0], [-6.955, 6.955, 0.0], [0.0, 0.0, 56.0]], "symbols": "Rb Cl Pt Cl Cl Cl Cl Cl Rb Rb Cl Pt Cl Cl Cl Cl Cl Rb Rb Cl Pt Cl Cl Cl Cl Cl Rb Rb Cl Pt Cl Cl Cl Cl Cl Rb Rb Cl Pt Cl Cl Cl Cl Cl Rb Rb Cl Pt Cl Cl Cl Cl Cl Rb Rb Cl Pt Cl Cl Cl Cl Cl Rb Rb Cl Pt Cl Cl Cl Cl Cl Rb O O In In In In O O O O O O O O O O In In In In In In In In O O O O O O O O O O O O In In In In In In In In O O O O O O O O O O O O In In In In In In In In O O O O O O O O O O O O In In In In In In In In O O O O O O O O O O O O In In In In In In In In O O O O O O O O O O O O In In In In In In In In O O O O O O O O O O O O In In In In In In In In O O O O O O O O O O In In In In O O", "substrate_atoms": 72, "positions_from_the_learned_potential_A": [[-3.49, 6.95, 7.25], [3.47, 3.47, 6.93], [-3.48, 10.43, 9.29], [1.81, 5.11, 9.31], [-1.81, 8.79, 9.31], [1.82, 1.82, 9.32], [-1.82, 12.08, 9.31], [-3.47, 10.43, 11.62], [0.0, 3.47, 11.77], [-3.48, 6.95, 11.83], [-0.0, 13.91, 11.94], [0.0, 0.0, 14.28], [-1.65, 8.6, 14.28], [1.65, 5.31, 14.28], [5.31, 5.31, 14.28], [1.65, 1.65, 14.28], [0.0, 13.91, 16.61], [-3.48, 6.95, 16.74], [0.0, 3.48, 16.74], [3.48, 3.48, 16.86], [3.48, 3.48, 19.2], [1.83, 5.13, 19.2], [-1.83, 8.78, 19.2], [1.83, 1.83, 19.2], [5.13, 5.13, 19.2], [-3.45, 10.4, 21.54], [-0.02, 3.47, 21.59], [-3.49, 6.87, 22.02], [6.35, 6.87, 22.56], [6.78, 7.04, 24.83], [-1.45, 8.62, 24.19], [1.84, 5.31, 23.78], [5.0, 5.38, 25.19], [1.45, 1.62, 24.27], [0.61, 6.96, 26.24], [0.44, 3.83, 26.36], [3.47, 6.95, 7.25], [3.47, 10.43, 6.93], [3.48, 10.43, 9.29], [1.81, 12.07, 9.31], [-1.81, 1.83, 9.31], [1.82, 8.78, 9.32], [-1.82, 5.12, 9.31], [-3.47, 3.47, 11.62], [0.0, 10.43, 11.77], [3.48, 6.95, 11.83], [-0.0, 6.95, 11.94], [-0.0, 6.95, 14.28], [5.31, 8.6, 14.28], [1.65, 12.26, 14.28], [-1.65, 5.31, 14.28], [1.65, 8.6, 14.28], [-0.0, 6.95, 16.61], [3.48, 6.95, 16.74], [0.0, 10.43, 16.74], [3.48, 10.43, 16.86], [3.48, 10.43, 19.2], [1.83, 12.08, 19.2], [5.13, 8.78, 19.2], [1.83, 8.78, 19.2], [-1.83, 5.13, 19.2], [-3.46, 3.49, 21.54], [0.0, 10.44, 21.65], [3.32, 7.0, 21.46], [-0.1, 6.98, 21.64], [0.2, 6.95, 23.97], [5.15, 8.72, 25.02], [1.39, 12.3, 24.44], [-1.38, 5.21, 24.07], [1.8, 8.64, 23.84], [0.3, 0.52, 27.18], [0.33, 10.26, 26.51], [0.45, 3.16, 49.07], [-6.61, 6.85, 49.07], [0.01, 12.32, 47.83], [0.79, 4.64, 47.83], [0.4, 8.48, 47.3], [0.4, 1.53, 47.75], [-0.04, 6.44, 47.1], [5.27, 8.45, 46.72], [-4.47, 8.52, 46.72], [0.84, 10.52, 47.1], [2.47, 5.01, 46.68], [-1.67, 11.96, 46.68], [-6.5, 6.69, 46.22], [2.14, 8.31, 46.23], [0.33, 3.32, 46.22], [-1.34, 8.66, 46.23], [2.29, 3.23, 45.43], [5.45, 6.78, 45.44], [2.07, 10.16, 45.28], [-1.28, 6.81, 45.28], [-1.18, 10.52, 45.3], [-1.41, 2.91, 45.24], [1.96, 6.44, 45.3], [-4.75, 7.1, 45.25], [3.68, 6.84, 44.23], [-4.87, 5.15, 44.36], [-2.89, 10.12, 44.23], [-1.29, 4.86, 44.36], [0.44, 9.9, 43.96], [0.35, 7.06, 43.96], [-5.14, 8.64, 43.86], [-1.02, 1.37, 43.86], [-2.93, 7.0, 43.99], [-1.1, 12.19, 43.87], [1.89, 4.77, 43.86], [3.72, 9.96, 43.99], [-3.08, 5.0, 43.07], [3.87, 5.01, 43.03], [4.11, 8.25, 42.7], [0.19, 5.22, 42.72], [-3.33, 8.71, 42.7], [0.6, 11.75, 42.72], [0.39, 1.53, 42.34], [0.39, 8.48, 42.35], [0.2, 13.43, 41.54], [-1.61, 8.29, 41.54], [2.4, 8.67, 41.54], [0.59, 3.53, 41.54], [-3.17, 10.55, 41.47], [3.96, 6.41, 41.47], [-4.49, 4.91, 41.47], [-1.68, 5.1, 41.47], [0.57, 6.66, 41.13], [-4.74, 8.3, 41.13], [0.22, 10.3, 41.13], [-1.42, 1.71, 41.13], [2.13, 10.22, 40.1], [-1.34, 6.74, 40.09], [2.13, 3.27, 40.1], [5.61, 6.74, 40.1], [-1.1, 3.51, 40.1], [-1.59, 9.98, 40.09], [-5.06, 6.5, 40.1], [2.37, 6.99, 40.1], [-3.26, 6.83, 39.06], [2.05, 5.18, 39.06], [-2.91, 3.18, 39.06], [-1.26, 11.78, 39.06], [0.48, 2.94, 38.72], [-6.65, 7.07, 38.72], [1.8, 8.57, 38.72], [-1.01, 8.39, 38.72], [4.07, 7.01, 38.65], [-1.08, 5.2, 38.65], [1.86, 11.77, 38.65], [-3.28, 9.95, 38.65], [3.87, 5.01, 37.82], [-3.08, 5.01, 37.82], [-2.85, 8.25, 37.48], [0.16, 12.19, 37.48], [3.63, 8.72, 37.48], [0.63, 4.77, 37.48], [0.39, 8.48, 37.14], [0.39, 1.53, 37.14], [0.2, 6.48, 36.31], [5.34, 8.29, 36.31], [-4.55, 8.67, 36.31], [0.59, 10.49, 36.31], [-3.17, 3.6, 36.24], [-3.0, 6.41, 36.24], [2.46, 4.91, 36.24], [-1.68, 12.05, 36.24], [-6.39, 6.66, 35.9], [2.21, 8.3, 35.9], [0.22, 3.35, 35.9], [-1.42, 8.66, 35.9], [2.13, 3.27, 34.86], [5.61, 6.74, 34.86], [2.13, 10.22, 34.86], [-1.34, 6.74, 34.86], [-1.1, 10.47, 34.86], [-1.59, 3.02, 34.86], [1.89, 6.5, 34.86], [-4.58, 6.99, 34.86], [3.7, 6.83, 33.83], [-4.9, 5.18, 33.83], [-2.91, 10.14, 33.83], [-1.26, 4.83, 33.83], [0.48, 9.89, 33.49], [0.31, 7.07, 33.48], [-5.16, 8.57, 33.48], [-1.01, 1.43, 33.48], [-2.89, 7.01, 33.41], [-1.08, 12.15, 33.42], [1.86, 4.81, 33.41], [3.68, 9.95, 33.41], [-3.08, 5.01, 32.63], [3.87, 5.01, 32.6], [4.09, 8.25, 32.24], [0.16, 5.25, 32.24], [-3.3, 8.69, 32.24], [0.63, 11.74, 32.27], [0.39, 1.54, 31.87], [0.39, 8.48, 31.93], [0.2, 13.44, 30.95], [-1.59, 8.27, 31.1], [2.38, 8.68, 31.13], [0.55, 3.54, 30.94], [-3.15, 10.54, 31.01], [3.93, 6.41, 31.0], [-4.49, 4.89, 31.12], [-1.68, 5.18, 31.09], [0.57, 6.65, 30.68], [-4.78, 8.35, 30.6], [0.21, 10.33, 30.74], [-1.4, 1.68, 30.62], [2.08, 10.24, 29.65], [-1.23, 6.75, 29.51], [2.22, 3.34, 29.64], [5.53, 6.68, 29.62], [-1.29, 3.62, 29.74], [-1.52, 9.98, 29.7], [-4.96, 6.41, 29.71], [2.32, 7.02, 29.61], [-3.21, 6.8, 28.75], [2.1, 5.16, 28.63], [-2.98, 3.17, 28.69], [-1.44, 11.77, 28.65], [1.72, 8.57, 28.37], [-1.17, 8.55, 28.27], [4.08, 7.08, 28.08], [-1.09, 5.06, 28.24], [1.77, 11.84, 28.32], [-3.73, 9.94, 27.72], [3.83, 5.04, 27.45], [-3.22, 5.03, 27.28], [-2.87, 8.16, 27.11], [3.41, 8.79, 27.11], [3.27, 10.42, 25.96], [-3.22, 6.62, 25.95]], "relaxed_positions_A": [[-3.49, 6.95, 7.25], [3.47, 3.47, 6.93], [-3.48, 10.43, 9.29], [1.81, 5.11, 9.31], [-1.81, 8.79, 9.31], [1.82, 1.82, 9.32], [-1.82, 12.08, 9.31], [-3.47, 10.43, 11.62], [0.0, 3.47, 11.77], [-3.48, 6.95, 11.83], [-0.0, 13.91, 11.94], [0.0, 0.0, 14.28], [-1.65, 8.6, 14.28], [1.65, 5.31, 14.28], [5.31, 5.31, 14.28], [1.65, 1.65, 14.28], [0.0, 13.91, 16.61], [-3.48, 6.95, 16.74], [0.0, 3.48, 16.74], [3.48, 3.48, 16.86], [3.48, 3.48, 19.2], [1.83, 5.13, 19.2], [-1.83, 8.78, 19.2], [1.83, 1.83, 19.2], [5.13, 5.13, 19.2], [-3.45, 10.4, 21.53], [-0.01, 3.47, 21.61], [-3.49, 6.86, 22.09], [6.34, 6.86, 22.53], [6.77, 7.04, 24.8], [-1.44, 8.61, 24.18], [1.85, 5.31, 23.77], [5.02, 5.38, 25.19], [1.43, 1.63, 24.24], [0.62, 6.97, 26.22], [0.43, 3.84, 26.35], [3.47, 6.95, 7.25], [3.47, 10.43, 6.93], [3.48, 10.43, 9.29], [1.81, 12.07, 9.31], [-1.81, 1.83, 9.31], [1.82, 8.78, 9.32], [-1.82, 5.12, 9.31], [-3.47, 3.47, 11.62], [0.0, 10.43, 11.77], [3.48, 6.95, 11.83], [-0.0, 6.95, 11.94], [0.0, 6.95, 14.28], [5.31, 8.6, 14.28], [1.65, 12.26, 14.28], [-1.65, 5.31, 14.28], [1.65, 8.6, 14.28], [0.0, 6.95, 16.61], [3.48, 6.95, 16.74], [0.0, 10.43, 16.74], [3.48, 10.43, 16.86], [3.48, 10.43, 19.2], [1.83, 12.08, 19.2], [5.13, 8.78, 19.2], [1.83, 8.78, 19.2], [-1.83, 5.13, 19.2], [-3.46, 3.49, 21.53], [0.01, 10.44, 21.68], [3.31, 7.0, 21.46], [-0.1, 6.99, 21.63], [0.21, 6.94, 23.95], [5.17, 8.73, 25.01], [1.39, 12.29, 24.43], [-1.36, 5.21, 24.06], [1.8, 8.63, 23.83], [0.31, 0.5, 27.15], [0.33, 10.26, 26.49], [0.45, 3.16, 49.06], [-6.62, 6.85, 49.06], [0.01, 12.33, 47.83], [0.79, 4.64, 47.82], [0.4, 8.49, 47.29], [0.4, 1.53, 47.75], [-0.04, 6.44, 47.09], [5.27, 8.45, 46.72], [-4.47, 8.52, 46.71], [0.84, 10.53, 47.09], [2.47, 5.01, 46.67], [-1.67, 11.96, 46.68], [-6.5, 6.69, 46.22], [2.14, 8.31, 46.23], [0.33, 3.32, 46.22], [-1.34, 8.66, 46.23], [2.29, 3.23, 45.43], [5.45, 6.78, 45.43], [2.07, 10.16, 45.27], [-1.28, 6.81, 45.27], [-1.18, 10.52, 45.3], [-1.41, 2.91, 45.24], [1.96, 6.45, 45.3], [-4.75, 7.1, 45.24], [3.68, 6.84, 44.23], [-4.88, 5.15, 44.36], [-2.89, 10.12, 44.23], [-1.29, 4.87, 44.36], [0.44, 9.91, 43.95], [0.35, 7.06, 43.95], [-5.15, 8.64, 43.85], [-1.02, 1.37, 43.85], [-2.93, 7.0, 43.99], [-1.1, 12.19, 43.86], [1.89, 4.78, 43.86], [3.72, 9.97, 43.99], [-3.08, 5.01, 43.07], [3.87, 5.01, 43.02], [4.11, 8.25, 42.69], [0.19, 5.22, 42.71], [-3.33, 8.72, 42.69], [0.6, 11.75, 42.71], [0.39, 1.53, 42.33], [0.39, 8.49, 42.35], [0.2, 13.43, 41.54], [-1.61, 8.29, 41.54], [2.4, 8.68, 41.54], [0.59, 3.54, 41.54], [-3.17, 10.55, 41.47], [3.96, 6.42, 41.47], [-4.49, 4.91, 41.47], [-1.68, 5.1, 41.47], [0.57, 6.66, 41.12], [-4.74, 8.31, 41.12], [0.22, 10.31, 41.12], [-1.43, 1.71, 41.12], [2.13, 10.22, 40.09], [-1.35, 6.75, 40.09], [2.13, 3.27, 40.09], [5.61, 6.75, 40.09], [-1.1, 3.51, 40.09], [-1.59, 9.98, 40.09], [-5.06, 6.5, 40.09], [2.37, 6.99, 40.09], [-3.26, 6.83, 39.06], [2.05, 5.19, 39.06], [-2.91, 3.19, 39.06], [-1.27, 11.78, 39.06], [0.48, 2.94, 38.71], [-6.65, 7.08, 38.71], [1.8, 8.58, 38.71], [-1.01, 8.39, 38.71], [4.06, 7.01, 38.64], [-1.08, 5.2, 38.64], [1.86, 11.77, 38.64], [-3.28, 9.96, 38.64], [3.87, 5.01, 37.82], [-3.09, 5.01, 37.81], [-2.85, 8.25, 37.47], [0.16, 12.2, 37.47], [3.63, 8.72, 37.47], [0.63, 4.77, 37.47], [0.39, 8.49, 37.13], [0.39, 1.53, 37.13], [0.2, 6.48, 36.31], [5.34, 8.29, 36.3], [-4.55, 8.68, 36.3], [0.59, 10.49, 36.31], [-3.17, 3.6, 36.24], [-3.0, 6.42, 36.23], [2.46, 4.91, 36.24], [-1.68, 12.06, 36.24], [-6.39, 6.66, 35.89], [2.21, 8.31, 35.89], [0.22, 3.35, 35.89], [-1.43, 8.66, 35.89], [2.13, 3.27, 34.86], [5.61, 6.75, 34.86], [2.13, 10.22, 34.86], [-1.35, 6.75, 34.86], [-1.1, 10.47, 34.86], [-1.59, 3.02, 34.86], [1.89, 6.5, 34.86], [-4.58, 6.99, 34.86], [3.7, 6.83, 33.82], [-4.9, 5.19, 33.82], [-2.91, 10.14, 33.82], [-1.27, 4.83, 33.82], [0.48, 9.89, 33.48], [0.31, 7.08, 33.48], [-5.16, 8.58, 33.48], [-1.01, 1.44, 33.48], [-2.89, 7.01, 33.41], [-1.08, 12.15, 33.41], [1.86, 4.81, 33.41], [3.68, 9.96, 33.41], [-3.08, 5.01, 32.62], [3.87, 5.01, 32.59], [4.09, 8.25, 32.23], [0.16, 5.25, 32.23], [-3.3, 8.69, 32.23], [0.63, 11.74, 32.26], [0.39, 1.54, 31.86], [0.39, 8.48, 31.92], [0.2, 13.44, 30.95], [-1.59, 8.27, 31.09], [2.38, 8.68, 31.13], [0.56, 3.55, 30.94], [-3.16, 10.54, 31.0], [3.93, 6.42, 31.0], [-4.5, 4.89, 31.11], [-1.68, 5.17, 31.09], [0.57, 6.66, 30.68], [-4.79, 8.36, 30.59], [0.2, 10.33, 30.74], [-1.4, 1.68, 30.61], [2.07, 10.24, 29.64], [-1.23, 6.75, 29.49], [2.21, 3.35, 29.63], [5.53, 6.69, 29.61], [-1.29, 3.62, 29.73], [-1.52, 9.98, 29.69], [-4.96, 6.42, 29.7], [2.32, 7.02, 29.61], [-3.21, 6.81, 28.76], [2.1, 5.16, 28.64], [-2.98, 3.16, 28.69], [-1.46, 11.77, 28.65], [1.71, 8.57, 28.37], [-1.17, 8.55, 28.26], [4.08, 7.08, 28.06], [-1.08, 5.05, 28.24], [1.76, 11.85, 28.32], [-3.74, 9.94, 27.71], [3.83, 5.04, 27.44], [-3.23, 5.04, 27.26], [-2.87, 8.15, 27.1], [3.4, 8.79, 27.11], [3.26, 10.42, 25.96], [-3.21, 6.62, 25.94]], "largest_force_eV_per_A": 0.033}, "notes_on_the_results": {"warnings": ["Rb₂PtCl₆'s bare levels, and so the dipole, are those of its partly filled plane, and may be far from a real surface's. So may the line-up, where the crystals hardly bond.", "In₂O₃'s bare levels, and so the dipole, are those of its partly filled plane, and may be far from a real surface's. So may the line-up, where the crystals hardly bond."]}, "run_times": ["structure search with the learned potential PET-MAD and D3 (232 atoms): 1,246 s on 16 vCPUs (AMD EPYC).", "r²SCAN+rVV10 potentials and edges of a bulk crystal in our DFT code, 2 runs (9 to 40 atoms): 17 to 42 s each on 16 vCPUs (Intel Xeon).", "HSE06 band edges of a bulk crystal in our DFT code (9 atoms): 9 s on 16 vCPUs (AMD EPYC).", "HSE06 band edges of a bulk crystal in our DFT code (40 atoms): 15 s on 60 vCPUs (AMD EPYC).", "r²SCAN+rVV10 relaxation of a slab in our DFT code, 5 runs (72 to 232 atoms): 104 to 864 s each on 16 vCPUs (AMD EPYC, Intel Xeon).", "r²SCAN+rVV10 single point of a slab in our DFT code, 5 runs (72 to 232 atoms): 24 to 272 s each on 16 vCPUs (AMD EPYC)."]}